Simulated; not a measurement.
{"formula": "LaNi3Ir2", "space_group": "Cmmm", "property": "Bader charges", "method": {"name": "r²SCAN, with Bader's analysis of the density", "program": "our DFT code", "known_error": "In our tests on over 100 crystals, our DFT code's and VASP's mean charges of an element differed by 0.01 e in the median, and by about 0.3 e at most, in perchlorates, where our DFT code's match a calculation with all the electrons."}, "notes": ["A Bader charge is not an oxidation state: in a salt it's usually smaller, and in an alloy it also counts how the atoms share the space.", "Our own script averages the atoms' charges, and gives any maximum of the density on a bond between two like atoms of a non-metal or metalloid to those atoms.", "Electrons between the atoms, as in an electride, count as an atom's unless the density has a maximum there.", "The values leave out spin–orbit coupling."], "values": {"mean_charges_e": {"La": 1.6, "Ni": -0.05, "Ir": -0.73}, "mean_basin_volumes_Å3": {"La": 18.8, "Ni": 11.8, "Ir": 19.1}}, "structure": {"cell": {"a": 5.268, "b": 8.747, "c": 4.008}, "sites": [["La", "2a", 0, 0, 0], ["Ni", "2c", 0.5, 0, 0.5], ["Ni", "4i", 0, 0.3422, 0], ["Ir", "4f", 0.25, 0.25, 0.5]], "relaxed_in": "r²SCAN", "starting_structure": "a guess, made by putting other elements into another crystal's structure, and relaxing or resizing it with learned potentials"}, "ground_state": {"method": "r²SCAN", "program": "our DFT code", "energy_above_hull_meV_per_atom": 14, "magnetic_order": "none"}, "notes_on_the_results": {"notes": ["The remaining notes are on the crystal's structure and ground state.", "The crystal lies 14 meV per atom above another structure of this formula, one built by analogy with a form of LaIr₂Zn₃, in space group P6/mmm."]}, "run_times": {"this_property": ["Our DFT code, r²SCAN single point with Bader charges (6 atoms, 960 k-points): 36 s on 4 vCPUs (AMD EPYC)."]}}